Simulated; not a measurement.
{"material": "P6₃/mmc Co(10-11) on I-42d AgInSe₂(110)", "family": "metals on semiconductors and insulators", "design": {"substrate": "AgInSe2", "film": "Co", "fit": 1}, "method": "One abrupt interface between two stoichiometric slabs in vacuum, at 0 K, with the film strained to the substrate. Indices are on the axes of each space group's standard setting. Each crystal was relaxed beforehand in r²SCAN+rVV10 in VASP. The learned potential PET-MAD ranked its faces and endings, and with D3 chose the arrangement, and but for magnetic metals and some other magnets set the film's thinning and inner displacements and each slab's far face, which DFT holds as they are. r²SCAN+rVV10 in our DFT code (PAW, 480 eV, dipole correction) relaxed up to 6 Å on each side of the interface, and the same atoms of each slab alone, for up to three pairs of endings. The values are those of the pair with the highest work of separation less the cost of its two cuts, which is the potential's less what the bare slabs gain in DFT. Band edges are those of the unstrained bulk crystals in HSE06, plus any spin–orbit shift from r²SCAN in VASP, lined up by the atoms' potentials in each slab's middle, and followed to the interface along any field there.", "check_against_measurements": {"summary": "The barriers were compared with published measurements on 249 pairs, whatever face was measured and with a pair's two barriers related by its measured gap, and were 0.45 eV off for electrons and 0.53 for holes (root mean square), with the largest misses on wide gaps. Their differences between two substrates under one metal beat predicting none, though for electrons only narrowly without the gaps of over 5 eV, but those between two metals on one substrate didn't: they were 0.44 eV off against 0.38, though 70% of those measured at 0.2 eV or more had the right sign. The works were compared with those of 62 pairs, mostly from liquid drops on ceramics or glass and then raised by 28% (the median by which the solid metals' calculated surface energies exceed their liquids' measured surface tensions), and were 0.76 J/m² too high on average, most of all on nitrides, SiC and diamond, and their differences were worse than predicting none (1.04 against 0.54 J/m²). The dipole is unchecked. Where two metals' barriers were calculated to differ by 0.65 eV or more, the measured difference was typically a third of that, so a ranking of metals is the calculation's, and may not hold in real contacts. The 25 electron barriers that were calculated at 0.6 eV or less, with 1.5 eV or more for holes, were 0.5 eV too low on average. About a fifth of the library was added after this comparison: most of its magnets, ordered alloys and semimetals, every crystal of over 24 atoms, and those with Pr, Nd or a noble gas. Eleven electron barriers with those metals, seven of them Cr's, were then 0.77 eV off, or 0.43 without Cr on BN, which was 2.2 eV too low. Three more were stopped unfinished.", "properties": {"electron barrier": {"bar": "missed, with an error in a change of substrate of 0.63 eV, against a bar of 0.40 and 1.31 for predicting no change", "least_change_taken_as_resolved": "0.65 eV"}, "hole barrier": {"bar": "missed, with an error in a change of substrate of 0.80 eV, against a bar of 0.40 and 1.71 for predicting no change", "least_change_taken_as_resolved": "0.8 eV"}}, "failed": {"a barrier's change between two metals on one substrate": "an error of 0.44 eV, against a bar of 0.40 and 0.38 for predicting no change", "work of separation": "an error in a change of 1.04 J/m², against a bar of 0.45 and 0.54 for predicting no change"}}, "known_limit": "Against measurements of liquid metals on crystals with a gap, this method's works of separation did worse than predicting no change. They are those of ideal, clean faces, and can be many times the measured ones, above all on diamond, SiC and nitrides. Our DFT code often warns that a k-mesh, which is shifted off Γ, lacks the crystal's symmetry. For 107 bulk crystals with that warning, the HSE06 gaps were within 0.1 eV of VASP's. Its effect on the slabs is untested.", "warnings": ["Nothing tests how far the two crystals would react in time, or whether this interface could be grown. Other faces, endings or oxygen contents can give very different values."], "caution": "Some of these results are doubtful; see the notes after them.", "substrate": {"formula": "AgInSe2", "space_group": "I-42d", "lattice_lengths_A": [6.128, 6.128, 11.779], "face": "(110)", "cells_in_the_ending": 1, "outer_planes_before_relaxing": "AgInSe₂, AgInSe₂ at 2.2 Å", "on_the_relaxed_bare_face": "each element's outermost atom lies at a depth of 0.0 Å for Se, 1.1 Å for In and 1.2 Å for Ag", "hse06_gap_eV": 0.88, "r2scan_rvv10_gap_without_spin_orbit_coupling_eV": 0.36, "spin_orbit_coupling_included": true, "bare_ionisation_energy_eV": 5.91, "bare_electron_affinity_eV": 5.03}, "film": {"formula": "Co", "space_group": "P6_3/mmc", "lattice_lengths_A": [2.466, 2.466, 4.003], "face": "(10-11)", "cells_in_the_ending": 1, "outer_planes_before_relaxing": "Co, Co at 0.3 Å, Co at 1.9 Å, Co at 2.2 Å", "note": "The lattice lengths are the unstrained crystal's, and the bare levels the strained film's.", "bare_work_function_eV": 5.12}, "fit": "5 cells of Co(10-11) on 1 of AgInSe₂(110), with [4-51-3] along [1-11], in 51.0 Å² and 114 atoms; the film is strained by −4.5% and −4.5% in the plane and +4.9% along its normal", "values": {"electron_barrier_eV": 0.0, "hole_barrier_eV": 0.88, "work_of_separation_J_per_m2": 1.75, "shortest_distance_across_A": 2.38, "interface_dipole_eV": 0.08}, "standard_errors": {"electron_barrier_eV": 0.2, "hole_barrier_eV": 0.2, "interface_dipole_eV": 0.2}, "definitions": {"electron_barrier_eV": "The substrate's conduction edge less the Fermi level.", "hole_barrier_eV": "The Fermi level less the substrate's valence edge.", "work_of_separation_J_per_m2": "The energy to part the interface into two relaxed slabs, with the film still strained.", "shortest_distance_across_A": "The shortest distance between an atom of the substrate and one of the film.", "interface_dipole_eV": "How far joining raises the film's levels against the substrate's, from where a common vacuum level puts them.", "standard_errors": "Rough allowances for tied endings, a field in a slab, charge in r²SCAN's bands or a semimetal's gap on the k-mesh. They aren't statistical, and leave out the method's own error."}, "search": ["the learned potential PET-MAD, with D3's dispersion, relaxed 32 placings, and has a work of separation of 2.04 J/m² for this one", "AgInSe₂ ends, before relaxing and in one cell of its face, in AgInSe₂, AgInSe₂ at 2.2 Å", "Co ends, before relaxing and in one cell of its face, in Co, Co at 0.3 Å, Co at 1.9 Å, Co at 2.2 Å", "the potential has no spin, and was given Ni in place of Co", "in the search, ferromagnetic Co kept its bulk's structure throughout"], "other_endings": [], "bonding": "shortest distance across 2.38 Å (Co–Se, the film's atom first); contacts within 1.17 times their covalent radii and 0.7 Å of both atoms' shortest: Co–Se 11.8 per nm² at 2.38–2.58 Å, Co–In 7.8 per nm² at 2.60–2.75 Å, Co–Ag 11.8 per nm² at 2.67–2.82 Å", "structure": {"cell_A": [[7.312, 0.0, 0.0], [-2.176, 6.981, 0.0], [0.0, 0.0, 50.4]], "symbols": "Se Ag In Se Se Ag In Se Se Ag In Se Se Ag In Se Se Ag In Se Se Ag In Se Se Ag In Se Se Ag In Se Se Ag In Se Se Ag In Se Se Ag In Se Co Co Co Co Co Co Co Co Co Co Co Co Co Co Co Co Co Co Co Co Co Co Co Co Co Co Co Co Co Co Co Co Co Co Co Co Co Co Co Co Co Co Co Co Co Co Co Co Co Co Co Co Co Co Co Co Co Co Co Co Co Co Co Co Co Co Co Co Co Co", "substrate_atoms": 44, "positions_from_the_learned_potential_A": [[2.7, 6.18, 7.15], [2.33, 3.94, 8.32], [6.84, 0.23, 8.28], [0.02, 2.69, 7.69], [-0.86, 6.19, 9.82], [1.83, 6.79, 9.52], [-1.11, 3.61, 9.83], [3.83, 2.53, 9.9], [0.09, 2.65, 11.95], [7.29, 0.0, 11.97], [2.56, 3.46, 11.97], [2.64, 6.07, 11.96], [3.74, 2.6, 14.11], [6.22, 3.49, 14.13], [3.66, 0.0, 14.13], [-0.98, 6.13, 14.16], [2.68, 6.13, 16.28], [2.57, 3.49, 16.3], [7.31, 0.0, 16.3], [0.08, 2.6, 16.32], [-1.0, 6.09, 18.44], [3.66, 0.0, 18.47], [6.22, 3.49, 18.47], [3.77, 2.64, 18.49], [0.11, 2.64, 20.61], [7.31, 0.0, 20.63], [2.57, 3.49, 20.63], [2.65, 6.09, 20.66], [3.74, 2.6, 22.78], [6.22, 3.49, 22.8], [3.66, 0.0, 22.8], [-0.98, 6.13, 22.82], [2.6, 6.37, 25.07], [2.79, 3.82, 24.93], [7.21, 0.17, 24.81], [0.3, 2.73, 24.94], [-0.95, 6.18, 26.87], [2.97, 0.14, 28.66], [6.1, 3.6, 26.82], [3.86, 2.33, 26.85], [-0.25, 3.34, 29.34], [0.24, 0.18, 29.1], [3.57, 2.88, 29.31], [3.06, 5.96, 29.24], [0.42, 2.39, 43.25], [5.59, 1.47, 42.93], [3.55, 6.66, 41.28], [-0.2, 1.55, 40.95], [5.35, 1.15, 39.3], [-0.58, 3.02, 38.97], [6.87, 1.22, 37.32], [0.94, 3.1, 36.99], [-0.82, 2.69, 35.35], [6.25, 0.38, 35.02], [0.69, 2.77, 33.37], [5.87, 1.85, 33.04], [6.01, 0.05, 31.39], [0.07, 1.93, 31.06], [2.31, 1.0, 43.25], [0.18, 0.08, 42.93], [5.45, 5.26, 41.28], [1.69, 0.15, 40.95], [5.07, 6.73, 39.3], [1.32, 1.62, 38.97], [-0.72, 6.81, 37.32], [2.83, 1.7, 36.99], [1.07, 1.3, 35.35], [-1.34, 5.96, 35.02], [2.59, 1.37, 33.37], [0.45, 0.45, 33.04], [-1.58, 5.64, 31.39], [1.97, 0.53, 31.06], [2.04, 6.58, 43.25], [-0.1, 5.66, 42.93], [0.04, 3.86, 41.28], [1.42, 5.74, 40.95], [-0.34, 5.33, 39.3], [3.21, 0.23, 38.97], [1.18, 5.41, 37.32], [4.73, 0.3, 36.99], [0.8, 6.88, 35.35], [0.56, 4.57, 35.02], [2.31, 6.96, 33.37], [0.18, 6.04, 33.04], [0.32, 4.24, 31.39], [1.69, 6.11, 31.06], [5.83, 3.79, 43.25], [3.69, 2.87, 42.93], [3.83, 1.07, 41.28], [5.21, 2.94, 40.95], [3.45, 2.54, 39.3], [4.83, 4.42, 38.97], [4.97, 2.62, 37.32], [-0.96, 4.49, 36.99], [4.59, 4.09, 35.35], [4.35, 1.78, 35.02], [-1.2, 4.16, 33.37], [3.97, 3.25, 33.04], [4.11, 1.45, 31.39], [5.49, 3.32, 31.06], [3.93, 5.18, 43.25], [1.8, 4.27, 42.93], [1.94, 2.47, 41.28], [3.31, 4.34, 40.95], [1.56, 3.94, 39.3], [2.93, 5.81, 38.97], [3.07, 4.01, 37.32], [4.45, 5.89, 36.99], [2.69, 5.49, 35.35], [2.45, 3.17, 35.02], [4.21, 5.56, 33.37], [2.07, 4.64, 33.04], [2.21, 2.84, 31.39], [3.59, 4.72, 31.06]], "relaxed_positions_A": [[2.7, 6.18, 7.15], [2.33, 3.94, 8.32], [6.84, 0.23, 8.28], [0.02, 2.69, 7.69], [-0.86, 6.19, 9.82], [1.83, 6.79, 9.52], [-1.11, 3.61, 9.83], [3.83, 2.53, 9.9], [0.09, 2.65, 11.95], [7.29, 0.0, 11.97], [2.56, 3.46, 11.97], [2.64, 6.07, 11.96], [3.74, 2.6, 14.11], [6.22, 3.49, 14.13], [3.66, 0.0, 14.13], [-0.98, 6.13, 14.16], [2.68, 6.13, 16.28], [2.57, 3.49, 16.3], [7.31, 0.0, 16.3], [0.08, 2.6, 16.32], [-1.0, 6.09, 18.44], [3.66, 0.0, 18.47], [6.22, 3.49, 18.47], [3.77, 2.64, 18.49], [0.11, 2.64, 20.61], [7.31, 0.0, 20.63], [2.57, 3.49, 20.63], [2.65, 6.09, 20.66], [3.74, 2.6, 22.78], [6.22, 3.49, 22.8], [3.66, 0.0, 22.8], [-0.98, 6.13, 22.82], [2.6, 6.38, 25.06], [2.76, 3.83, 24.9], [7.21, 0.18, 24.8], [0.28, 2.73, 24.91], [-0.9, 6.19, 26.8], [3.01, 0.1, 28.64], [6.07, 3.61, 26.8], [3.83, 2.34, 26.81], [-0.19, 3.35, 29.24], [0.29, 0.15, 29.07], [3.44, 2.85, 29.27], [3.11, 5.9, 29.13], [0.41, 2.38, 43.25], [5.58, 1.46, 42.93], [3.54, 6.65, 41.28], [-0.21, 1.54, 40.95], [5.34, 1.14, 39.3], [-0.59, 3.01, 38.97], [6.86, 1.21, 37.32], [0.92, 3.09, 36.99], [-0.83, 2.69, 35.33], [6.23, 0.35, 35.04], [0.69, 2.78, 33.38], [5.89, 1.83, 33.08], [6.03, 0.09, 31.31], [0.12, 1.88, 31.09], [2.3, 0.99, 43.25], [0.17, 0.07, 42.93], [5.44, 5.25, 41.28], [1.68, 0.14, 40.95], [5.06, 6.72, 39.3], [1.3, 1.62, 38.97], [-0.73, 6.8, 37.32], [2.82, 1.69, 36.99], [1.06, 1.29, 35.35], [-1.36, 5.94, 35.03], [2.58, 1.35, 33.44], [0.45, 0.45, 33.09], [-1.53, 5.69, 31.46], [2.0, 0.56, 31.09], [2.03, 6.57, 43.25], [-0.11, 5.65, 42.93], [0.03, 3.85, 41.28], [1.41, 5.73, 40.95], [-0.35, 5.33, 39.3], [3.2, 0.22, 38.97], [1.17, 5.4, 37.32], [4.72, 0.29, 36.99], [0.79, 6.87, 35.35], [0.53, 4.55, 35.05], [2.33, 6.97, 33.35], [0.17, 6.04, 33.1], [0.38, 4.31, 31.4], [1.66, 6.16, 31.06], [5.82, 3.78, 43.25], [3.68, 2.86, 42.93], [3.82, 1.06, 41.28], [5.2, 2.94, 40.95], [3.44, 2.53, 39.3], [4.82, 4.41, 38.97], [4.96, 2.61, 37.32], [-0.97, 4.48, 36.99], [4.59, 4.1, 35.34], [4.34, 1.75, 35.05], [-1.2, 4.17, 33.33], [3.99, 3.24, 33.16], [4.11, 1.49, 31.52], [5.49, 3.29, 31.05], [3.92, 5.17, 43.25], [1.79, 4.26, 42.93], [1.92, 2.46, 41.28], [3.3, 4.33, 40.95], [1.55, 3.93, 39.3], [2.92, 5.8, 38.97], [3.06, 4.0, 37.32], [4.44, 5.88, 36.99], [2.69, 5.49, 35.34], [2.43, 3.15, 35.06], [4.21, 5.58, 33.32], [2.06, 4.66, 33.11], [2.23, 2.85, 31.59], [3.59, 4.66, 31.13]], "largest_force_eV_per_A": 0.072}, "notes_on_the_results": {"warnings": ["The Fermi level has reached r²SCAN's own conduction band, whose carriers hold it back, so the barriers are less sure. The edges are read just behind the relaxed atoms.", "The joined cell has rearranged, moving an atom of Ag in AgInSe₂ by 1.6 Å, and another search could end elsewhere."]}, "run_times": ["structure search with the learned potential PET-MAD and D3 (114 atoms): 184 s on 16 vCPUs (AMD EPYC).", "r²SCAN+rVV10 potentials and edges of a bulk crystal in our DFT code (8 atoms): 7 s on 16 vCPUs (AMD EPYC).", "HSE06 band edges of a bulk crystal in our DFT code (8 atoms): 14 s on 16 vCPUs (AMD EPYC).", "r²SCAN+rVV10 relaxation of a slab in our DFT code, 3 runs (44 to 114 atoms): 32 to 871 s each on 16 vCPUs (AMD EPYC, Intel Xeon).", "r²SCAN+rVV10 single point of a slab in our DFT code (114 atoms): 1,042 s on 60 vCPUs (Intel Xeon).", "r²SCAN+rVV10 single point of a slab in our DFT code, 2 runs (44 to 70 atoms): 96 to 235 s each on 16 vCPUs (AMD EPYC, Intel Xeon)."]}